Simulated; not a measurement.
{"material": "P6₃/mmc Ti₃Al(20-21) on F-43m CdS(110)", "family": "metals on semiconductors and insulators", "design": {"substrate": "CdS F-43m", "film": "Ti3Al", "fit": 1}, "method": "One abrupt interface between two stoichiometric slabs in vacuum, at 0 K, with the film strained to the substrate. Indices are on the axes of each space group's standard setting. Each crystal was relaxed beforehand in r²SCAN+rVV10 in VASP. The learned potential PET-MAD ranked its faces and endings, and with D3 chose the arrangement, and but for magnetic metals and some other magnets set the film's thinning and inner displacements and each slab's far face, which DFT holds as they are. r²SCAN+rVV10 in our DFT code (PAW, 480 eV, dipole correction) relaxed up to 6 Å on each side of the interface, and the same atoms of each slab alone, for up to three pairs of endings. The values are those of the pair with the highest work of separation less the cost of its two cuts, which is the potential's less what the bare slabs gain in DFT. Band edges are those of the unstrained bulk crystals in HSE06, plus any spin–orbit shift from r²SCAN in VASP, lined up by the atoms' potentials in each slab's middle, and followed to the interface along any field there.", "check_against_measurements": {"summary": "The barriers were compared with published measurements on 249 pairs, whatever face was measured and with a pair's two barriers related by its measured gap, and were 0.45 eV off for electrons and 0.53 for holes (root mean square), with the largest misses on wide gaps. Their differences between two substrates under one metal beat predicting none, though for electrons only narrowly without the gaps of over 5 eV, but those between two metals on one substrate didn't: they were 0.44 eV off against 0.38, though 70% of those measured at 0.2 eV or more had the right sign. The works were compared with those of 62 pairs, mostly from liquid drops on ceramics or glass and then raised by 28% (the median by which the solid metals' calculated surface energies exceed their liquids' measured surface tensions), and were 0.76 J/m² too high on average, most of all on nitrides, SiC and diamond, and their differences were worse than predicting none (1.04 against 0.54 J/m²). The dipole is unchecked. Where two metals' barriers were calculated to differ by 0.65 eV or more, the measured difference was typically a third of that, so a ranking of metals is the calculation's, and may not hold in real contacts. The 25 electron barriers that were calculated at 0.6 eV or less, with 1.5 eV or more for holes, were 0.5 eV too low on average. About a fifth of the library was added after this comparison: most of its magnets, ordered alloys and semimetals, every crystal of over 24 atoms, and those with Pr, Nd or a noble gas. Eleven electron barriers with those metals, seven of them Cr's, were then 0.77 eV off, or 0.43 without Cr on BN, which was 2.2 eV too low. Three more were stopped unfinished.", "properties": {"electron barrier": {"bar": "missed, with an error in a change of substrate of 0.63 eV, against a bar of 0.40 and 1.31 for predicting no change", "least_change_taken_as_resolved": "0.65 eV"}, "hole barrier": {"bar": "missed, with an error in a change of substrate of 0.80 eV, against a bar of 0.40 and 1.71 for predicting no change", "least_change_taken_as_resolved": "0.8 eV"}}, "failed": {"a barrier's change between two metals on one substrate": "an error of 0.44 eV, against a bar of 0.40 and 0.38 for predicting no change", "work of separation": "an error in a change of 1.04 J/m², against a bar of 0.45 and 0.54 for predicting no change"}}, "known_limit": "Against measurements of liquid metals on crystals with a gap, this method's works of separation did worse than predicting no change. They are those of ideal, clean faces, and can be many times the measured ones, above all on diamond, SiC and nitrides. Our DFT code often warns that a k-mesh, which is shifted off Γ, lacks the crystal's symmetry. For 107 bulk crystals with that warning, the HSE06 gaps were within 0.1 eV of VASP's. Its effect on the slabs is untested.", "warnings": ["Nothing tests how far the two crystals would react in time, or whether this interface could be grown. Other faces, endings or oxygen contents can give very different values."], "caution": "Some of these results are doubtful; see the notes after them.", "substrate": {"formula": "CdS", "space_group": "F-43m", "lattice_lengths_A": [5.862, 5.862, 5.862], "face": "(110)", "cells_in_the_ending": 1, "outer_planes_before_relaxing": "CdS, CdS at 2.1 Å", "on_the_relaxed_bare_face": "each element's outermost atom lies at a depth of 0.0 Å for S and 0.7 Å for Cd", "hse06_gap_eV": 2.11, "r2scan_rvv10_gap_without_spin_orbit_coupling_eV": 1.5, "spin_orbit_coupling_included": true, "bare_ionisation_energy_eV": 6.69, "bare_electron_affinity_eV": 4.58}, "film": {"formula": "Ti3Al", "space_group": "P6_3/mmc", "lattice_lengths_A": [5.74, 5.74, 4.624], "face": "(20-21)", "cells_in_the_ending": 1, "outer_planes_before_relaxing": "Ti₃Al, Ti₃Al at 0.4 Å, Ti₃Al at 2.2 Å, Ti₃Al at 2.6 Å", "on_the_relaxed_bare_face": "each element's outermost atom lies at a depth of 0.0 Å for Al and 0.0 Å for Ti", "note": "The lattice lengths are the unstrained crystal's, and the bare levels the strained film's.", "bare_work_function_eV": 4.12}, "fit": "2 cells of Ti₃Al(20-21) on 5 of CdS(110), with [1-210] along [001], in 121.5 Å² and 206 atoms; the film is strained by +2.1% and −1.3% in the plane and −0.4% along its normal", "values": {"electron_barrier_eV": -0.19, "hole_barrier_eV": 2.3, "work_of_separation_J_per_m2": 2.25, "shortest_distance_across_A": 2.35, "interface_dipole_eV": -0.27}, "standard_errors": {"electron_barrier_eV": 0.2, "hole_barrier_eV": 0.2, "interface_dipole_eV": 0.2}, "definitions": {"electron_barrier_eV": "The substrate's conduction edge less the Fermi level.", "hole_barrier_eV": "The Fermi level less the substrate's valence edge.", "work_of_separation_J_per_m2": "The energy to part the interface into two relaxed slabs, with the film still strained.", "shortest_distance_across_A": "The shortest distance between an atom of the substrate and one of the film.", "interface_dipole_eV": "How far joining raises the film's levels against the substrate's, from where a common vacuum level puts them.", "standard_errors": "Rough allowances for tied endings, a field in a slab, charge in r²SCAN's bands or a semimetal's gap on the k-mesh. They aren't statistical, and leave out the method's own error."}, "search": ["the learned potential PET-MAD, with D3's dispersion, relaxed 32 placings, and has a work of separation of 2.40 J/m² for this one", "CdS ends, before relaxing and in one cell of its face, in CdS, CdS at 2.1 Å", "Ti₃Al ends, before relaxing and in one cell of its face, in Ti₃Al, Ti₃Al at 0.4 Å, Ti₃Al at 2.2 Å, Ti₃Al at 2.6 Å"], "other_endings": [], "bonding": "shortest distance across 2.35 Å (Al–S, the film's atom first); contacts within 1.17 times their covalent radii and 0.7 Å of both atoms' shortest: Al–S 1.6 per nm² at 2.35–2.45 Å, Ti–S 11.5 per nm² at 2.41–2.68 Å, Al–Cd 1.6 per nm² at 2.58–2.67 Å, Ti–Cd 10.7 per nm² at 2.77–3.08 Å", "structure": {"cell_A": [[0.0, 5.862, 0.0], [-20.725, 0.0, 0.0], [0.0, 0.0, 48.0]], "symbols": "Cd S Cd S Cd S Cd S Cd S Cd S Cd S Cd S Cd S Cd S Cd S Cd S Cd S Cd S Cd S Cd S Cd S Cd S Cd S Cd S Cd S Cd S Cd S Cd S Cd S Cd S Cd S Cd S Cd S Cd S Cd S Cd S Cd S Cd S Cd S Cd S Cd S Cd S Cd S Cd S Cd S Cd S Cd S Cd S Cd S Cd S Cd S Cd S Cd S Cd S Cd S Cd S Cd S Cd S Cd S Ti Ti Al Ti Ti Al Ti Ti Ti Ti Al Ti Ti Al Ti Ti Ti Ti Al Ti Ti Al Ti Ti Ti Ti Al Ti Ti Al Ti Ti Ti Ti Al Ti Ti Al Ti Ti Ti Ti Al Ti Ti Al Ti Ti Ti Ti Al Ti Ti Al Ti Ti Ti Ti Al Ti Ti Al Ti Ti Ti Ti Al Ti Ti Al Ti Ti Ti Ti Al Ti Ti Al Ti Ti Ti Ti Al Ti Ti Al Ti Ti Ti Ti Al Ti Ti Al Ti Ti", "substrate_atoms": 110, "positions_from_the_learned_potential_A": [[-16.57, 0.44, 7.65], [-14.5, 1.59, 7.01], [-14.5, 2.96, 9.1], [-16.57, 4.42, 9.27], [-16.58, 0.05, 11.34], [-14.5, 1.51, 11.24], [-14.51, 2.93, 13.35], [-16.58, 4.4, 13.35], [-16.58, 0.0, 15.42], [-14.51, 1.47, 15.42], [-14.51, 2.93, 17.49], [-16.58, 4.4, 17.49], [-16.58, 0.0, 19.56], [-14.51, 1.47, 19.56], [-14.51, 2.93, 21.64], [-16.58, 4.4, 21.64], [-16.61, 0.08, 23.62], [-14.51, 1.48, 23.79], [-14.54, 2.93, 25.87], [-16.63, 4.35, 25.61], [-16.42, 5.49, 27.79], [-14.67, 2.76, 28.53], [-12.43, 0.44, 7.65], [-10.36, 1.59, 7.01], [-10.36, 2.96, 9.1], [-12.43, 4.42, 9.27], [-12.43, 0.05, 11.34], [-10.36, 1.51, 11.24], [-10.36, 2.93, 13.35], [-12.44, 4.4, 13.35], [-12.44, 0.0, 15.42], [-10.36, 1.47, 15.42], [-10.36, 2.93, 17.49], [-12.44, 4.4, 17.49], [-12.44, 0.0, 19.56], [-10.36, 1.47, 19.56], [-10.36, 2.93, 21.64], [-12.44, 4.4, 21.64], [-12.42, 0.08, 23.62], [-10.35, 1.52, 23.79], [-10.25, 2.87, 25.95], [-12.36, 4.21, 25.52], [-12.36, 5.47, 27.62], [-9.99, 1.58, 28.2], [-8.28, 0.44, 7.65], [-6.21, 1.59, 7.01], [-6.21, 2.96, 9.1], [-8.28, 4.42, 9.27], [-8.29, 0.05, 11.34], [-6.21, 1.51, 11.24], [-6.22, 2.93, 13.35], [-8.29, 4.4, 13.35], [-8.29, 0.0, 15.42], [-6.22, 1.47, 15.42], [-6.22, 2.93, 17.49], [-8.29, 4.4, 17.49], [-8.29, 0.0, 19.56], [-6.22, 1.47, 19.56], [-6.22, 2.93, 21.64], [-8.29, 4.4, 21.64], [-8.36, 5.86, 23.65], [-6.27, 1.45, 23.71], [-6.24, 2.97, 25.65], [-8.28, 4.49, 25.79], [-7.13, 5.6, 27.71], [-6.21, 2.57, 28.26], [-4.14, 0.44, 7.65], [-2.06, 1.59, 7.01], [-2.07, 2.96, 9.1], [-4.14, 4.42, 9.27], [-4.14, 0.05, 11.34], [-2.07, 1.51, 11.24], [-2.07, 2.93, 13.35], [-4.15, 4.4, 13.35], [-4.15, 0.0, 15.42], [-2.07, 1.47, 15.42], [-2.07, 2.93, 17.49], [-4.15, 4.4, 17.49], [-4.15, 0.0, 19.56], [-2.07, 1.47, 19.56], [-2.07, 2.93, 21.64], [-4.15, 4.4, 21.64], [-4.15, 0.09, 23.59], [-2.04, 1.45, 23.7], [-2.01, 3.03, 25.59], [-4.15, 4.37, 25.54], [-4.19, 5.4, 27.81], [-1.98, 2.51, 28.17], [-20.72, 0.44, 7.65], [-18.65, 1.59, 7.01], [-18.65, 2.96, 9.1], [-20.72, 4.42, 9.27], [-20.72, 0.05, 11.34], [-18.65, 1.51, 11.24], [-18.65, 2.93, 13.35], [0.0, 4.4, 13.35], [0.0, 0.0, 15.42], [-18.65, 1.47, 15.42], [-18.65, 2.93, 17.49], [0.0, 4.4, 17.49], [0.0, 0.0, 19.56], [-18.65, 1.47, 19.56], [-18.65, 2.93, 21.64], [0.0, 4.4, 21.64], [-20.64, 0.05, 23.62], [-18.65, 1.57, 23.81], [-18.75, 2.98, 25.93], [-0.01, 4.58, 25.78], [-1.12, 5.5, 27.81], [-19.28, 1.71, 28.12], [-16.53, 1.19, 40.99], [-16.54, 4.08, 40.99], [-1.04, 5.56, 40.98], [-0.99, 2.63, 40.97], [-18.87, 5.57, 40.61], [-18.88, 2.63, 40.65], [-13.72, 4.12, 40.58], [-13.72, 1.15, 40.58], [-20.55, 1.21, 38.92], [-20.55, 4.05, 38.93], [-15.37, 2.64, 38.87], [-15.4, 5.57, 38.89], [-12.59, 2.63, 38.47], [-12.58, 5.57, 38.49], [-17.74, 4.06, 38.46], [-17.74, 1.2, 38.46], [-14.22, 4.13, 36.73], [-14.23, 1.13, 36.73], [-19.39, 2.64, 36.68], [-19.39, 5.57, 36.68], [-16.6, 2.63, 36.33], [-16.61, 5.56, 36.32], [-1.06, 4.06, 36.29], [-1.05, 1.21, 36.29], [-18.26, 4.13, 34.54], [-18.26, 1.11, 34.55], [-13.06, 5.61, 34.54], [-13.07, 2.67, 34.54], [-20.65, 2.62, 34.19], [-20.65, 5.55, 34.14], [-15.46, 1.18, 34.15], [-15.46, 4.19, 34.13], [-1.56, 4.04, 32.39], [-1.56, 1.14, 32.34], [-17.1, 5.62, 32.32], [-17.06, 2.64, 32.33], [-14.3, 5.65, 32.03], [-14.3, 2.7, 32.03], [-19.47, 1.2, 31.98], [-19.43, 4.14, 31.95], [-15.9, 1.23, 30.2], [-15.92, 4.21, 30.27], [-0.38, 5.47, 30.38], [-0.18, 2.42, 29.9], [-18.42, 0.06, 29.8], [-18.21, 2.94, 29.86], [-13.18, 4.19, 29.96], [-13.2, 1.27, 29.86], [-6.17, 4.12, 40.99], [-6.17, 1.15, 40.99], [-11.4, 2.63, 40.98], [-11.35, 5.57, 40.97], [-8.51, 2.64, 40.61], [-8.52, 5.56, 40.65], [-3.35, 1.19, 40.58], [-3.35, 4.08, 40.58], [-10.19, 4.14, 38.92], [-10.19, 1.12, 38.93], [-5.0, 5.57, 38.87], [-5.04, 2.64, 38.89], [-2.23, 5.56, 38.47], [-2.21, 2.64, 38.49], [-7.38, 1.13, 38.46], [-7.38, 4.14, 38.46], [-3.86, 1.2, 36.73], [-3.86, 4.06, 36.73], [-9.03, 5.57, 36.68], [-9.03, 2.64, 36.68], [-6.24, 5.56, 36.33], [-6.24, 2.63, 36.32], [-11.42, 1.13, 36.29], [-11.41, 4.14, 36.29], [-7.9, 1.23, 34.55], [-7.89, 4.05, 34.54], [-2.71, 2.6, 34.52], [-2.71, 5.54, 34.51], [-10.28, 5.57, 34.18], [-10.3, 2.64, 34.16], [-5.09, 3.99, 34.11], [-5.09, 1.16, 34.14], [-11.9, 1.27, 32.32], [-11.91, 4.18, 32.4], [-6.76, 2.55, 32.25], [-6.67, 5.53, 32.42], [-3.99, 2.54, 31.96], [-3.95, 5.48, 31.96], [-9.14, 3.93, 31.98], [-9.15, 1.1, 32.0], [-5.58, 3.99, 30.14], [-5.61, 1.01, 30.06], [-10.83, 2.8, 30.19], [-10.68, 5.77, 30.04], [-8.16, 2.23, 29.69], [-7.96, 5.31, 30.14], [-2.77, 0.99, 29.85], [-2.74, 3.98, 29.92]], "relaxed_positions_A": [[-16.57, 0.44, 7.65], [-14.5, 1.59, 7.01], [-14.5, 2.96, 9.1], [-16.57, 4.42, 9.27], [-16.58, 0.05, 11.34], [-14.5, 1.51, 11.24], [-14.51, 2.93, 13.35], [-16.58, 4.4, 13.35], [-16.58, 0.0, 15.42], [-14.51, 1.47, 15.42], [-14.51, 2.93, 17.49], [-16.58, 4.4, 17.49], [-16.58, 0.0, 19.56], [-14.51, 1.47, 19.56], [-14.51, 2.93, 21.64], [-16.58, 4.4, 21.64], [-16.61, 0.08, 23.63], [-14.51, 1.48, 23.78], [-14.54, 2.94, 25.87], [-16.63, 4.37, 25.62], [-16.36, 5.49, 27.83], [-14.64, 2.72, 28.49], [-12.43, 0.44, 7.65], [-10.36, 1.59, 7.01], [-10.36, 2.96, 9.1], [-12.43, 4.42, 9.27], [-12.43, 0.05, 11.34], [-10.36, 1.51, 11.24], [-10.36, 2.93, 13.35], [-12.44, 4.4, 13.35], [-12.44, 0.0, 15.42], [-10.36, 1.47, 15.42], [-10.36, 2.93, 17.49], [-12.44, 4.4, 17.49], [-12.44, 0.0, 19.56], [-10.36, 1.47, 19.56], [-10.36, 2.93, 21.64], [-12.44, 4.4, 21.64], [-12.41, 0.08, 23.64], [-10.34, 1.52, 23.77], [-10.25, 2.85, 25.97], [-12.35, 4.23, 25.52], [-12.3, 5.43, 27.66], [-9.95, 1.61, 28.22], [-8.28, 0.44, 7.65], [-6.21, 1.59, 7.01], [-6.21, 2.96, 9.1], [-8.28, 4.42, 9.27], [-8.29, 0.05, 11.34], [-6.21, 1.51, 11.24], [-6.22, 2.93, 13.35], [-8.29, 4.4, 13.35], [-8.29, 0.0, 15.42], [-6.22, 1.47, 15.42], [-6.22, 2.93, 17.49], [-8.29, 4.4, 17.49], [-8.29, 0.0, 19.56], [-6.22, 1.47, 19.56], [-6.22, 2.93, 21.64], [-8.29, 4.4, 21.64], [-8.35, 5.84, 23.68], [-6.27, 1.44, 23.69], [-6.25, 2.96, 25.67], [-8.28, 4.49, 25.81], [-7.08, 5.54, 27.77], [-6.2, 2.52, 28.24], [-4.14, 0.44, 7.65], [-2.06, 1.59, 7.01], [-2.07, 2.96, 9.1], [-4.14, 4.42, 9.27], [-4.14, 0.05, 11.34], [-2.07, 1.51, 11.24], [-2.07, 2.93, 13.35], [-4.15, 4.4, 13.35], [-4.15, 0.0, 15.42], [-2.07, 1.47, 15.42], [-2.07, 2.93, 17.49], [-4.15, 4.4, 17.49], [-4.15, 0.0, 19.56], [-2.07, 1.47, 19.56], [-2.07, 2.93, 21.64], [-4.15, 4.4, 21.64], [-4.16, 0.09, 23.61], [-2.03, 1.44, 23.68], [-1.98, 3.03, 25.59], [-4.15, 4.35, 25.53], [-4.17, 5.4, 27.82], [-2.01, 2.46, 28.13], [-20.72, 0.44, 7.65], [-18.65, 1.59, 7.01], [-18.65, 2.96, 9.1], [-20.72, 4.42, 9.27], [-20.72, 0.05, 11.34], [-18.65, 1.51, 11.24], [-18.65, 2.93, 13.35], [0.0, 4.4, 13.35], [0.0, 0.0, 15.42], [-18.65, 1.47, 15.42], [-18.65, 2.93, 17.49], [0.0, 4.4, 17.49], [0.0, 0.0, 19.56], [-18.65, 1.47, 19.56], [-18.65, 2.93, 21.64], [0.0, 4.4, 21.64], [-20.64, 0.04, 23.65], [-18.65, 1.57, 23.79], [-18.73, 2.97, 25.96], [0.01, 4.58, 25.79], [-1.12, 5.46, 27.86], [-19.25, 1.7, 28.14], [-16.57, 1.19, 41.05], [-16.57, 4.08, 41.05], [-1.07, 5.57, 41.03], [-1.02, 2.64, 41.02], [-18.9, 5.57, 40.67], [-18.91, 2.64, 40.71], [-13.75, 4.12, 40.64], [-13.75, 1.15, 40.64], [-20.58, 1.22, 38.98], [-20.58, 4.06, 38.98], [-15.4, 2.64, 38.93], [-15.44, 5.57, 38.95], [-12.62, 2.64, 38.53], [-12.61, 5.57, 38.54], [-17.78, 4.07, 38.51], [-17.77, 1.21, 38.51], [-14.25, 4.14, 36.78], [-14.26, 1.14, 36.78], [-19.43, 2.64, 36.73], [-19.42, 5.57, 36.74], [-16.64, 2.64, 36.38], [-16.64, 5.57, 36.38], [-1.09, 4.07, 36.35], [-1.08, 1.21, 36.34], [-18.28, 4.15, 34.58], [-18.28, 1.13, 34.58], [-13.08, 5.61, 34.58], [-13.09, 2.67, 34.56], [-20.66, 2.63, 34.24], [-20.67, 5.56, 34.18], [-15.48, 1.19, 34.18], [-15.47, 4.2, 34.18], [-1.56, 4.05, 32.43], [-1.58, 1.16, 32.38], [-17.11, 5.62, 32.35], [-17.08, 2.65, 32.36], [-14.31, 5.66, 32.07], [-14.31, 2.72, 32.05], [-19.48, 1.18, 32.02], [-19.44, 4.13, 32.0], [-15.89, 1.25, 30.21], [-15.95, 4.24, 30.26], [-0.37, 5.47, 30.42], [-0.2, 2.39, 29.93], [-18.41, 0.02, 29.84], [-18.21, 2.91, 29.87], [-13.23, 4.18, 29.96], [-13.24, 1.24, 29.89], [-6.2, 4.12, 41.05], [-6.2, 1.15, 41.05], [-11.43, 2.64, 41.03], [-11.38, 5.57, 41.02], [-8.54, 2.64, 40.67], [-8.55, 5.57, 40.71], [-3.39, 1.19, 40.64], [-3.39, 4.08, 40.64], [-10.22, 4.15, 38.98], [-10.22, 1.13, 38.98], [-5.04, 5.57, 38.93], [-5.07, 2.64, 38.95], [-2.26, 5.57, 38.53], [-2.25, 2.64, 38.54], [-7.41, 1.14, 38.51], [-7.41, 4.14, 38.51], [-3.89, 1.21, 36.78], [-3.9, 4.07, 36.78], [-9.06, 5.57, 36.73], [-9.06, 2.64, 36.74], [-6.27, 5.57, 36.38], [-6.28, 2.64, 36.38], [-11.45, 1.14, 36.35], [-11.44, 4.15, 36.34], [-7.92, 1.23, 34.59], [-7.91, 4.04, 34.59], [-2.72, 2.61, 34.57], [-2.73, 5.55, 34.55], [-10.3, 5.56, 34.22], [-10.32, 2.64, 34.2], [-5.1, 3.99, 34.16], [-5.11, 1.17, 34.19], [-11.92, 1.27, 32.34], [-11.92, 4.18, 32.4], [-6.74, 2.55, 32.3], [-6.68, 5.51, 32.45], [-3.96, 2.55, 32.01], [-3.93, 5.47, 31.98], [-9.12, 3.93, 32.03], [-9.12, 1.1, 32.03], [-5.62, 3.98, 30.13], [-5.65, 0.99, 30.09], [-10.82, 2.78, 30.2], [-10.69, 5.77, 30.05], [-8.14, 2.28, 29.75], [-7.98, 5.35, 30.18], [-2.75, 0.96, 29.85], [-2.7, 3.95, 29.9]], "largest_force_eV_per_A": 0.028}, "notes_on_the_results": {"warnings": ["The Fermi level has reached r²SCAN's own conduction band, whose carriers hold it back, so the barriers are less sure. The edges are read just behind the relaxed atoms.", "A negative barrier's size isn't reliable, since the edges were corrected after the charge had settled, and the k-mesh misses the band's extremum. It means that there is little or no barrier, and that the other is about the gap.", "The joined cell has rearranged, moving an atom of S in CdS by 1.4 Å, and another search could end elsewhere.", "The crystals have begun to react or mix, and the values include that. These atoms have lost at least half of their shortest bonds to their own crystal, and are bonded to the other: 2 Cd of CdS (from S to Ti), 1 S of CdS (from Cd to Ti) and 1 S of CdS (from Cd to Al)."]}, "run_times": ["structure search with the learned potential PET-MAD and D3 (206 atoms): 346 s on 16 vCPUs (AMD EPYC).", "r²SCAN+rVV10 potentials and edges of a bulk crystal in our DFT code (2 atoms): 13 s on 16 vCPUs (Intel Xeon).", "HSE06 band edges of a bulk crystal in our DFT code (2 atoms): 7 s on 16 vCPUs (Intel Xeon).", "r²SCAN+rVV10 relaxation of a slab in our DFT code (206 atoms): 2,279 s on 60 vCPUs (Intel Xeon).", "r²SCAN+rVV10 single point of a slab in our DFT code (206 atoms): 905 s on 60 vCPUs (Intel Xeon).", "r²SCAN+rVV10 relaxation of a slab in our DFT code, 2 runs (96 to 110 atoms): 116 to 530 s each on 16 vCPUs (AMD EPYC, Intel Xeon).", "r²SCAN+rVV10 single point of a slab in our DFT code, 2 runs (96 to 110 atoms): 170 to 236 s each on 16 vCPUs (Intel Xeon)."]}